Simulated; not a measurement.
{"formula": "RhTeAt", "space_group": "C2/m", "property": "Bader charges", "method": {"name": "r²SCAN+rVV10, with Bader's analysis of the density", "program": "our DFT code", "known_error": "In our tests on over 100 crystals, our DFT code's and VASP's mean charges of an element differed by 0.01 e in the median, and by about 0.3 e at most, in perchlorates, where our DFT code's match a calculation with all the electrons."}, "notes": ["A Bader charge is not an oxidation state: in a salt it's usually smaller, and in an alloy it also counts how the atoms share the space.", "Our own script averages the atoms' charges, and gives any maximum of the density on a bond between two like atoms of a non-metal or metalloid to those atoms.", "The values leave out spin–orbit coupling.", "The remaining notes are on the crystal's structure and ground state.", "Nearly all the compounds of At from which the hull is built are copies of like elements' compounds, so a missing competing phase is likelier than usual.", "Spin–orbit coupling, left out unless a result names it, is strong in At. In our r²SCAN tests it raised four astatides' formation energies by 0.2 eV per At atom, lowered KAtF₄'s by as much, and narrowed the astatides' gaps by up to 0.9 eV.", "With spin–orbit coupling a gap in r²SCAN+rVV10 is usually too narrow, so it needn't be nearer the real one than the gap without."], "caution": "The crystal's structure or ground state is in some doubt; see the notes after the results.", "values": {"mean_charges_e": {"Rh": -0.1, "Te": 0.19, "At": -0.09}, "mean_basin_volumes_Å3": {"Rh": 18.3, "Te": 31.5, "At": 37.4}}, "structure": {"cell": {"a": 14.383, "b": 3.924, "c": 7.051, "beta": 118.79}, "sites": [["Rh", "4i", 0.2495, 0, 0.2387], ["Te", "4i", 0.1473, 0, 0.8196], ["At", "4i", 0.3782, 0, 0.7012]], "relaxed_in": "r²SCAN+rVV10", "starting_structure": "a guess, made by putting other elements into another crystal's structure, with its cell estimated from like compounds, by learned potentials and a fit to DFT's volumes"}, "ground_state": {"method": "r²SCAN+rVV10", "program": "our DFT code", "energy_above_hull_meV_per_atom": 6, "magnetic_order": "none"}, "notes_on_the_results": {"notes": ["The remaining notes are on the crystal's structure and ground state.", "In r²SCAN+rVV10, a gap as narrow as this crystal's is often half the real one, or less.", "Spin–orbit coupling takes the ground state's density of states at the Fermi level from 0.00 to 0.15 per eV per atom."]}, "run_times": {"this_property": ["Our DFT code, r²SCAN+rVV10 single point with Bader charges (6 atoms, 240 k-points): 26 s on 4 vCPUs (Intel Xeon)."]}}